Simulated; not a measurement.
{"formula": "AuGeP", "space_group": "C2", "property": "phonon spectrum", "method": {"name": "harmonic phonons by finite displacements in r²SCAN", "program": "The DFT code for the forces and phonopy 4.13 for the dynamical matrices, with our own scripts for the force constants, their interpolation and the sums", "known_error": "In our tests of r²SCAN on insulators without moments, the highest optical frequency at Γ, without any longitudinal shift, was typically 1.3% from the measured one (91 crystals) and the entropy at 298 K 1.2% (62), with nine in ten within about 6 and 4%, but one soft polar mode was 30% too low. Those tests had phonopy's usual interpolation, and not this one, which hasn't been tested against measurement. It's least sure for the softest sound waves, which it can make too stiff or too soft, and so for the displacements, above all in layers, chains or molecules."}, "notes": ["The force constants are from frozen waves at 6 distinct wavevectors, on a superlattice that is at least 9 Å across.", "The LO–TO splitting is from Born charges and ε∞ found by perturbation theory with r²SCAN.", "On a superlattice under 10 Å across the displacements may be off by 5% or more, since it has few of the long waves on which they rest.", "The sums over the modes are given whether or not the crystal survives to each temperature, and leave out anharmonicity and thermal expansion.", "An instability between the calculated wavevectors could be missed, as could a weak one to a uniform strain.", "The Debye temperature is that of a Debye spectrum with the same mean frequency, and can lie far from the usual one, which rests on the sound waves.", "Wavevectors q are in the reciprocal axes of the conventional cell.", "The values leave out spin–orbit coupling."], "caution": "The crystal's structure or ground state is in some doubt; see the notes after the results.", "structure": {"cell": {"a": 7.347, "b": 6.091, "c": 6.162, "beta": 119.51}, "sites": [["Au", "4c", 0.2456, 0, 0.2577], ["Ge", "4c", 0.1901, 0.381, 0.0845], ["P", "4c", 0.1723, 0.1295, 0.579]], "relaxed_in": "r²SCAN", "starting_structure": "a guess, made by putting other elements into another crystal's structure, and relaxing or resizing it with learned potentials"}, "values": {"has_imaginary_modes": false, "highest_frequency_cm-1": 433, "optical_frequencies_at_gamma_cm-1": [77, 100, 116, 126, 171, 193, 220, 220, 247, 259, 325, 350, 382, 385, 431], "frequencies_at_zone_boundary_cm-1": {"q = (1, 0, 0)": [39, 52, 83, 89, 102, 104, 118, 171, 193, 213, 229, 234, 260, 333, 359, 362, 395, 432], "q = (1/2, 1/2, 0)": [52, 77, 81, 83, 98, 107, 132, 167, 181, 213, 231, 237, 261, 339, 353, 376, 389, 428], "q = (0, 0, 1/2)": [62, 64, 80, 80, 102, 110, 123, 164, 186, 209, 225, 244, 266, 326, 342, 380, 391, 433], "q = (1/2, 1/2, 1/2)": [67, 74, 81, 85, 91, 118, 133, 163, 169, 217, 229, 237, 259, 346, 354, 378, 391, 430], "q = (1, 0, 1/2)": [70, 73, 91, 95, 98, 103, 123, 153, 182, 211, 230, 234, 263, 349, 350, 372, 383, 432]}, "dispersion_cm-1": {"(ζ, 0, 0)": {"ζ = 0": [0, 0, 0, 77, 102, 116, 129, 172, 193, 220, 220, 247, 259, 325, 350, 382, 385, 431], "ζ = 1/4*": [27, 28, 40, 79, 103, 113, 128, 170, 193, 220, 222, 245, 259, 326, 351, 381, 385, 430], "ζ = 1/2*": [44, 46, 68, 83, 103, 109, 123, 167, 194, 221, 223, 240, 260, 331, 350, 381, 383, 429], "ζ = 3/4*": [44, 52, 84, 86, 102, 106, 119, 169, 194, 217, 226, 236, 260, 333, 351, 372, 391, 431], "ζ = 1": [39, 52, 83, 89, 102, 104, 118, 171, 193, 213, 229, 234, 260, 333, 359, 362, 395, 432]}, "(0, ζ, 0)": {"ζ = 0": [0, 0, 0, 79, 100, 116, 126, 171, 197, 220, 221, 247, 259, 327, 350, 382, 385, 431], "ζ = 1/4*": [31, 43, 67, 78, 102, 110, 122, 171, 187, 218, 226, 244, 259, 333, 349, 384, 385, 431], "ζ = 1/2*": [59, 73, 77, 94, 98, 110, 111, 171, 178, 212, 231, 240, 259, 344, 345, 378, 391, 430], "ζ = 3/4*": [61, 65, 86, 89, 96, 107, 110, 173, 187, 209, 233, 234, 260, 337, 356, 368, 394, 431], "ζ = 1": [39, 52, 83, 89, 102, 104, 118, 171, 193, 213, 229, 234, 260, 333, 359, 362, 395, 432]}, "(0, 0, ζ)": {"ζ = 0": [0, 0, 0, 77, 100, 116, 127, 175, 193, 220, 220, 247, 259, 325, 351, 382, 385, 431], "ζ = 1/8*": [19, 24, 37, 77, 99, 115, 126, 173, 193, 217, 222, 247, 260, 325, 350, 381, 387, 431], "ζ = 1/4*": [36, 47, 69, 77, 97, 111, 125, 169, 192, 213, 224, 246, 263, 325, 347, 380, 389, 432], "ζ = 3/8*": [51, 64, 74, 87, 98, 109, 124, 166, 188, 210, 225, 245, 265, 325, 344, 380, 390, 432], "ζ = 1/2": [62, 64, 80, 80, 102, 110, 123, 164, 186, 209, 225, 244, 266, 326, 342, 380, 391, 433]}}, "density_of_states": {"bin_width_cm-1": 25, "percent_of_modes": [0, 2, 10, 14, 11, 2, 7, 5, 6, 11, 6, 0, 0, 8, 5, 10, 0, 6]}, "mean_frequency_cm-1": 211, "mean_frequency_by_element_cm-1": {"Au": 108, "Ge": 195, "P": 328}, "debye_temperature_of_the_mean_frequency_K": 404, "widest_gap_cm-1": 56, "branch_groups": [{"branches": 7, "range_cm-1": [0, 141], "kinetic_energy_percent": {"Au": 72, "Ge": 23}}, {"branches": 5, "range_cm-1": [153, 247], "kinetic_energy_percent": {"Ge": 63, "P": 21, "Au": 16}}, {"branches": 1, "range_cm-1": [259, 268], "kinetic_energy_percent": {"Ge": 90}}, {"branches": 4, "range_cm-1": [324, 395], "kinetic_energy_percent": {"P": 89}}, {"branches": 1, "range_cm-1": [428, 433], "kinetic_energy_percent": {"P": 99}}], "zero_point_energy_meV_per_atom": 39.2, "vibrational_free_energy_meV_per_atom": {"50 K": 39, "100 K": 35, "200 K": 18, "298 K": -9, "600 K": -133, "1000 K": -357}, "vibrational_entropy_J_per_K_mol_atoms": {"50 K": 3.6, "100 K": 10.4, "200 K": 22.1, "298 K": 30.6, "600 K": 47.1, "1000 K": 59.6}, "isochoric_heat_capacity_J_per_K_mol_atoms": {"50 K": 6.6, "100 K": 13.4, "200 K": 20.1, "298 K": 22.4, "600 K": 24.3, "1000 K": 24.7}, "isochoric_specific_heat_at_298_K_J_per_g_K": 0.224, "mean_on_site_force_constant_N_per_m": {"Au": 175, "Ge": 189, "P": 214}, "rms_displacement_along_one_axis_at_298_K_Å": {"Au": 0.076, "Ge": 0.078, "P": 0.075}, "rms_displacement_along_one_axis_at_0_K_Å": {"Au": 0.031, "Ge": 0.039, "P": 0.045}, "rms_displacement_by_axis_at_298_K_Å": {"Au": {"a": 0.083, "b": 0.069, "c": 0.067}, "Ge": {"a": 0.086, "b": 0.072, "c": 0.069}, "P": {"a": 0.082, "b": 0.069, "c": 0.067}}}, "ground_state": {"method": "r²SCAN", "program": "dft", "energy_above_hull_meV_per_atom": 35, "magnetic_order": "none"}, "notes_on_the_results": {"notes": ["For the interpolation, each force constant, apart from the dipoles' part, which is summed by Ewald's method, is shared among its pair's periodic images, with weights that fall as the seventh power of their distance, and the shares are then adjusted to meet Born and Huang's conditions of rotational invariance and zero stress. That leaves the modes at the superlattice's own wavevectors as they were calculated.", "The optical frequencies at Γ are without the shift of the longitudinal modes, which takes none above the highest.", "The zone's boundary is listed only where a wave doubles the cell. The softest mode there has 74% of its kinetic energy on Au and 19% on Ge, and moves the atoms mostly along b. Au moves furthest.", "The dispersion's lines are in the reciprocal axes of the conventional cell, and run from Γ up to the wave that doubles the primitive cell. A point with * is interpolated, which is least sure for the lowest branches, and can make a real mode imaginary, or an imaginary one real. At ζ = 0 the longitudinal modes have their shift for that direction. On a superlattice under 10 Å across, a low mode with * can be off by half or more, as one was in our test of HfVGe.", "The remaining notes are on the crystal's structure and ground state.", "The crystal lies 35 meV per atom above another structure of this formula, one from our own calculations in space group Cc.", "In r²SCAN, a gap as narrow as this crystal's is often half the real one, or less."]}, "run_times": {"this_property": ["r²SCAN single point (6 atoms, 480 k-points): 33 s on 4 vCPUs (AMD EPYC).", "r²SCAN single point, 81 runs: from 6 s (6 atoms, 480 k-points) to 43 s (12 atoms, 240 k-points) on 16 vCPUs, summing to 28 min.", "r²SCAN DFPT permittivity and Born charges with their ground state (6 atoms, 175 k-points, 972-point k-mesh for the density and further k-points of its own for the field's response): 2.8 min on 16 vCPUs (AMD EPYC).", "phonopy, phonon spectrum and thermal properties from given force constants (6 atoms): 3 s on 4 vCPUs (AMD EPYC).", "phonopy, phonon spectrum and thermal properties from given force constants (6 atoms): 12 s on 1 vCPU (Intel Xeon).", "phonopy, phonon density of states from given force constants (6 atoms): 5 s on 1 vCPU (Intel Xeon).", "phonopy, phonon dispersion from given force constants (6 atoms): 1 s on 1 vCPU (Intel Xeon).", "Together these used 8.3 vCPU-hours."]}}